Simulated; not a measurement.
{"title": "A surface atom hands back one end group and leaves with two (the surface: Ge(110), with one H on each top Ge atom; the site: 1; the atom's end groups: Br₃; the atom's bonds to the solid: 1; the earlier steps: 2 × HBr; the group that moves: Br)", "sort": "a surface atom hands back one end group and leaves with two", "series": [{"series": "A surface atom hands back one end group and leaves with two (the atom's end groups: Br₃; the atom's bonds to the solid: 1; the earlier steps: 2 × HBr; the group that moves: Br)", "what_changes": "the surface and its site", "here": "Ge(110), with one H on each top Ge atom; site 1; (*Ge)GeBr₃"}, {"series": "A surface atom hands back one end group and leaves with two (the surface: Ge(110), with one H on each top Ge atom; the site: 1; the atom's end groups: X₃; the atom's bonds to the solid: 1; the earlier steps: 2 × HX; the group that moves: X)", "what_changes": "the halogen X", "here": "Br"}], "method": "The structures were to be converged with r²SCAN+rVV10 on a slab, in VASP 6.6.1, after any search for them with a learned potential.", "no_result": "The step wasn't searched, since the product of the earlier step (*Ge)(*GeH)GeBr₂ + HBr(g) → (*Ge)GeBr₃ + *GeH₂ rearranged as it relaxed. ", "run_times": ["r²SCAN+rVV10 relaxation in VASP, with the learned potential PET-MAD choosing the steps, 6 runs (84 to 88 atoms): 314 to 1,834 s each on 32 vCPUs (AMD EPYC).", "r²SCAN+rVV10 single point in VASP, after a rough start in RPBE, 6 runs (84 to 88 atoms): 274 to 1,529 s each on 32 vCPUs (AMD EPYC, Intel Xeon).", "search for the lowest product with the learned potential PET-MAD and D3(BJ), 3 runs (86 to 88 atoms): 228 to 296 s each on 16 vCPUs (AMD EPYC).", "r²SCAN+rVV10 relaxation of a molecule in VASP, with the learned potential PET-MAD choosing the steps (2 atoms): 61 s on 8 vCPUs (AMD EPYC).", "r²SCAN+rVV10 single point of a molecule in VASP, after a rough start in RPBE (2 atoms): 95 s on 8 vCPUs (AMD EPYC)."]}